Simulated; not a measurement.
{"interface": "coincidence interface of Cu(111) with C-terminated 3C-SiC(-1-1-1)", "series": ["Clean interfaces of Cu(111) with liners and caps", "Clean interfaces of conductors with C-terminated 3C-SiC(-1-1-1)"], "method": "Plane-wave PAW r²SCAN in our DFT code, at 0 K, with a smooth cutoff centred on 450 eV. The cell is a superlattice of 163 atoms and 72 Å², with no vacuum. The wire, Cu, has its own lattice, and its partner is strained to fit. The atoms and the period were relaxed with 3×3 k-points in the plane and 0.25 eV of Gaussian smearing. The works are from single points with 5×5 k-points and 0.2 eV, extrapolated to no smearing, each with a search for lower electronic states, magnetic ones included. The superlattice's k-points are staggered along z on purpose, for which our DFT code can warn of an asymmetric mesh. A parted cell has 13 Å of vacuum and a dipole correction, and was shaken and relaxed, with the atoms at the superlattice's second interface held. No reconstruction of a bare face was searched for. r²SCAN+rVV10, PBEsol and RPBE are single points on those structures, scaled to their own volumes of Cu.", "search": "The learned potentials PET-MAD-XS and PET-MAD proposed forms of a slab, in two independent searches. They made 64 relaxations and 96 short anneals, over translations of one crystal and over the number of Cu atoms at the interface. DFT's low forms then had 16 anneals of 20 ps on another learned potential. The orientation and the partner's termination were chosen, and not searched. The interface was kept sharp, so mixing and reaction weren't tried. r²SCAN relaxed 19 of the forms. The lowest (on the finer mesh, where several were close), or a more symmetric one within 0.03 eV of it, was closed into the superlattice, whose second interface is as cut. That was relaxed again when shaken, and with the potential's likeliest vacancies and extra Cu atoms. Nothing there was over 0.05 eV lower.", "known_errors": "On the same structures of nine interfaces with small repeats and no magnetic metal, two of them with compound wires, VASP's r²SCAN (with rVV10 for one), on other k-points, gave works of separation within 0.05 J/m², and within 1.4%, of our DFT code's. In 12 interfaces with elemental wires that were drawn at random, and in five on SiO2, further anneals of twice the length, from another seed, found no form over 0.05 eV lower. No conductor's thickness was tested. A real liner is often amorphous, off its formula, oxidised or mixed with the wire, and a small cell has no widely spaced misfit dislocations.", "lab_check": "This sort missed its lab check, of works of adhesion. Differences between pairs were off by 1.35 J/m², or 143% of their measured size. Ours was the weakest of the one to three interfaces that we calculated for a pair. Those are at 0 K, and their bare faces can be far more reactive than real ones, while most measurements were made hot.", "works": {"about": "The work of adhesion parts the two materials, and leaves a perfect face of Cu. It's also the work of separation. The last work parts the wire itself, and leaves its 13 nearest atoms in the cell on the partner, in the nearest minimum.", "work_of_adhesion_J_m2": {"r²SCAN": 3.07, "r²SCAN+rVV10": 3.66, "PBEsol": 3.66, "RPBE": 2.32}, "work_of_parting_within_the_wire_J_m2": {"r²SCAN": 3.39, "r²SCAN+rVV10": 3.98, "PBEsol": 3.52, "RPBE": 2.48}, "with_a_thicker_partner": {"about": "The change in r²SCAN's work of adhesion, on the relaxations' mesh, when the partner's middle is repeated and both cells are relaxed again.", "changes": [{"partner_thickness_A": 17.9, "J_m2": -0.01, "percent": -0.4}]}, "weaker_cut_by_the_works_of_separation_and_of_parting": {"between the materials": ["r²SCAN", "r²SCAN+rVV10", "RPBE"], "within the wire": ["PBEsol"]}}, "r²SCAN": {"surface_cells_of_wire_and_partner": [13, 9], "angle_between_their_shortest_lattice_vectors_deg": 13.9, "wire_strain_percent": 0, "partner_principal_strains_percent": [-1.4, -1.4], "wire_thickness_A": 14.4, "partner_thickness_A": 10.3, "wire_atoms_in_a_full_layer": 13, "wire_atoms_added_at_the_interface": 0, "wires_outer_layers": [{"atoms": 13, "spacing_from_the_partners_first_layer_A": 1.86}], "pairs_across_the_interface": {"Cu-C": {"shortest_A": 1.98, "within_2.5_A": {"pairs_per_nm2": 26.4, "mean_A": 2.25}}, "Cu-Si": {"shortest_A": 2.51, "within_2.92_A": {"pairs_per_nm2": 16.7, "mean_A": 2.69}}}, "layers": {"the wire's first layer": {"Cu": {"atoms": 13, "bader_charge_e": 0.19, "range_of_heights_A": 0.13}}, "the partner's first layer": {"C": {"atoms": 9, "bader_charge_e": -2.5, "range_of_heights_A": 0.1}}, "the wire's middle": {"Cu": {"atoms": 13, "bader_charge_e": 0.0}}, "the partner's middle": {"C": {"atoms": 18, "bader_charge_e": -2.9}, "Si": {"atoms": 18, "bader_charge_e": 2.91}}}, "work_functions_of_the_bare_faces_eV": {"wire": 4.85}, "sum_of_the_sizes_of_the_atoms_moments_muB": {"joined": 0.0, "parted between the materials": 8.9, "parted within the wire": 0.0}, "with_more_or_fewer_of_the_wires_atoms": {"about": "These are on the relaxations' mesh, with atoms taken from or given to bulk Cu. The search's slabs have only about 8 Å of the wire, with a free face, and could slide and rebuild. The defects began in the wire's first two layers, and were relaxed with the period and the second interface held, so the two can differ.", "lowest_formation_energy_found_in_the_superlattice_eV": {"vacancy": 0.57, "extra atom": 2.75}, "lowest_slab_found_by_atoms_added_eV": {"-3": 1.66, "0": 0.0, "+1": 2.56}}}, "structure": {"about": "The superlattice's repeat, relaxed in r²SCAN, in Å. The interface is at z = 12.35, with the wire below it, and x is the wire's [-101].", "cell": [[8.849, 2.189, 0.0], [-6.32, 6.568, 0.0], [0.0, 0.0, 24.694]], "atoms": ["Cu -5.071 5.828 1.053", "Cu 0.020 1.453 1.053", "Cu 1.263 8.049 1.053", "Cu 6.328 3.666 1.092", "Cu 2.540 1.447 1.092", "Cu 2.513 5.837 1.092", "Cu 3.794 3.650 1.112", "Cu 5.038 5.830 1.113", "Cu 1.284 3.638 1.113", "Cu 5.060 1.483 1.113", "Cu -1.249 3.648 1.122", "Cu -2.536 5.829 1.122", "Cu -0.003 5.853 1.122", "Cu 7.592 2.925 3.136", "Cu 1.267 0.724 3.136", "Cu 2.523 7.302 3.136", "Cu -3.804 5.108 3.158", "Cu 0.010 2.910 3.158", "Cu 0.006 7.312 3.158", "Cu -2.531 2.925 3.166", "Cu -2.520 7.301 3.166", "Cu 1.263 5.104 3.166", "Cu 2.539 2.909 3.168", "Cu 5.063 2.934 3.168", "Cu 3.779 5.108 3.168", "Cu -1.263 5.110 3.171", "Cu 0.001 0.001 5.208", "Cu -3.789 6.572 5.217", "Cu 1.267 6.567 5.217", "Cu -1.266 2.191 5.217", "Cu 1.270 2.182 5.219", "Cu 6.327 2.199 5.219", "Cu 3.784 6.570 5.219", "Cu -2.532 4.386 5.223", "Cu -0.001 4.372 5.223", "Cu -1.254 6.571 5.223", "Cu 3.805 2.192 5.229", "Cu 2.525 4.370 5.229", "Cu 5.051 4.389 5.229", "Cu 1.271 8.026 7.272", "Cu -5.055 5.846 7.272", "Cu -0.004 1.458 7.272", "Cu 2.540 1.465 7.284", "Cu 2.528 5.829 7.284", "Cu 6.313 3.657 7.284", "Cu -1.276 3.651 7.288", "Cu -2.520 5.851 7.288", "Cu 1.260 3.637 7.288", "Cu 0.008 5.828 7.288", "Cu 5.073 1.463 7.288", "Cu 5.049 5.852 7.288", "Cu 3.794 3.650 7.294", "Cu 2.544 7.294 9.335", "Cu 7.574 2.911 9.335", "Cu 1.263 0.746 9.335", "Cu -0.035 2.907 9.343", "Cu 0.031 7.275 9.343", "Cu -3.785 5.148 9.343", "Cu -1.263 5.110 9.358", "Cu -2.495 7.322 9.360", "Cu 1.269 5.071 9.360", "Cu -2.562 2.936 9.360", "Cu 2.530 2.916 9.363", "Cu 5.061 2.924 9.363", "Cu 3.789 5.111 9.363", "Cu 0.001 0.001 11.350", "Cu 1.355 6.487 11.382", "Cu -1.379 2.154 11.382", "Cu -3.765 6.689 11.382", "Cu 1.173 2.255 11.387", "Cu 6.312 2.078 11.387", "Cu 3.896 6.618 11.387", "Cu -0.054 4.350 11.440", "Cu -1.209 6.536 11.440", "Cu -2.525 4.444 11.440", "Cu 3.774 2.210 11.480", "Cu 2.556 4.387 11.480", "Cu 5.051 4.354 11.480", "C -1.263 5.110 13.232", "C 3.794 3.650 13.236", "C -0.418 8.011 13.283", "C 0.828 2.927 13.283", "C -4.198 4.391 13.283", "C 2.959 0.747 13.284", "C 1.697 5.824 13.284", "C 6.725 4.379 13.284", "C 0.001 0.001 13.330", "Si 5.477 3.150 13.874", "Si 3.385 5.359 13.874", "Si 2.518 2.442 13.874", "Si 1.273 7.536 13.879", "Si -4.631 6.093 13.879", "Si -0.430 1.701 13.879", "Si -1.688 6.811 13.892", "Si 0.423 4.627 13.892", "Si -2.523 3.891 13.892", "C 5.475 3.160 15.781", "C 3.378 5.351 15.781", "C 2.528 2.440 15.781", "C 1.265 7.536 15.791", "C 0.418 4.625 15.791", "C -0.426 1.708 15.791", "C -1.683 6.808 15.791", "C -2.523 3.897 15.791", "C -4.627 6.086 15.791", "Si 7.164 2.674 16.407", "Si 2.954 7.057 16.407", "Si 1.263 1.220 16.407", "Si 5.061 4.864 16.410", "Si 4.211 1.946 16.410", "Si 2.109 4.141 16.410", "Si 0.002 6.327 16.420", "Si -0.841 3.406 16.420", "Si -2.949 5.596 16.420", "C 2.952 7.056 18.306", "C 7.163 2.676 18.306", "C 1.265 1.219 18.306", "C 5.062 4.863 18.307", "C 2.109 4.142 18.307", "C 4.210 1.946 18.307", "C -0.002 6.329 18.313", "C -0.837 3.409 18.313", "C -2.949 5.592 18.313", "Si 0.001 0.001 18.926", "Si 3.794 3.650 18.935", "Si -2.099 2.190 18.936", "Si 4.635 6.564 18.936", "Si 1.684 5.845 18.936", "Si 0.850 2.922 18.936", "Si 5.896 1.465 18.936", "Si -3.373 7.294 18.936", "Si -1.263 5.110 18.944", "C 0.001 0.001 20.831", "C 3.794 3.650 20.831", "C 1.683 5.849 20.832", "C -2.095 2.190 20.832", "C -3.376 7.291 20.832", "C 4.634 6.554 20.833", "C 5.888 1.471 20.833", "C 0.859 2.926 20.833", "C -1.263 5.110 20.837", "Si -4.638 6.063 21.481", "Si -0.400 1.711 21.481", "Si 1.250 7.556 21.481", "Si -2.523 3.886 21.495", "Si 0.427 4.630 21.495", "Si -1.692 6.813 21.495", "Si 3.360 5.346 21.503", "Si 5.480 3.178 21.503", "Si 2.542 2.426 21.503", "Cu 0.001 0.001 23.526", "Cu 3.789 6.536 23.661", "Cu 1.297 2.203 23.661", "Cu 6.296 2.212 23.661", "Cu 5.080 4.353 23.695", "Cu 3.759 2.185 23.695", "Cu 2.542 4.413 23.695", "Cu -1.202 2.199 23.702", "Cu -3.814 6.512 23.702", "Cu 1.228 6.618 23.702", "Cu -2.509 4.327 23.794", "Cu 0.038 4.422 23.794", "Cu -1.317 6.581 23.794"]}, "run_times": ["search for the interface's forms with the learned potentials PET-MAD-XS and PET-MAD, 2 runs (124 atoms): 1,037 to 1,263 s each on 16 vCPUs (AMD EPYC).", "r²SCAN relaxation of a bulk crystal, in our DFT code, 2 runs (4 to 8 atoms): 8 to 9 s each on 8 vCPUs (AMD EPYC).", "r²SCAN relaxation, in our DFT code, 7 runs (121 to 124 atoms): 35 to 56 s each on 16 vCPUs (AMD EPYC).", "r²SCAN relaxation, in our DFT code, 23 runs (121 to 164 atoms): 9 to 24 s each on one H200.", "anneals by molecular dynamics, and relaxations with a learned potential, and not DFT, 4 runs (121 to 124 atoms): 480 to 502 s each on one shared H100.", "r²SCAN single point, in our DFT code, 7 runs (124 to 163 atoms): 11 to 82 s each on one H200.", "search for the second interface's translation with the learned potential PET-MAD (163 atoms): 60 s on 8 vCPUs (AMD EPYC).", "search for vacancies and extra atoms with the learned potential PET-MAD (163 atoms): 221 s on 16 vCPUs (AMD EPYC).", "r²SCAN+rVV10 relaxation of a bulk crystal, in our DFT code (4 atoms): 9 s on 8 vCPUs (AMD EPYC).", "r²SCAN+rVV10 single point, in our DFT code, 3 runs (163 atoms): 39 to 64 s each on one H200.", "PBEsol relaxation of a bulk crystal, in our DFT code (4 atoms): 7 s on 8 vCPUs (AMD EPYC).", "PBEsol single point, in our DFT code, 3 runs (163 atoms): 25 to 50 s each on one H200.", "RPBE relaxation of a bulk crystal, in our DFT code (4 atoms): 9 s on 8 vCPUs (AMD EPYC).", "RPBE single point, in our DFT code, 3 runs (163 atoms): 24 to 65 s each on one H200.", "r²SCAN relaxation, in our DFT code, 4 runs (163 to 217 atoms): 20 to 292 s each on 32 vCPUs (AMD EPYC, Intel Xeon)."]}